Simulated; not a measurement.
{"subject": "Diffusion of F along the Σ9 (114)[1-10] symmetric tilt boundary of Ir (fcc)", "series": ["Solutes and the host's own atoms diffusing along the Σ9 (114)[1-10] symmetric tilt boundary of Ir (fcc), in which the moving element changes", "Diffusion of F along grain boundaries of Ir (fcc), in which the boundary changes", "Diffusion of F along the Σ9 (114)[1-10] symmetric tilt boundary of metals, in which the host changes"], "method": "Plane-wave PAW r²SCAN, at a cutoff of 570 eV, with no spin–orbit coupling, zero-point energy, tunnelling or entropy. The periodic cell has 200 sites and one defect, 10.9 Å from its images. Its size is fixed, as are the atoms at its second boundary, 11.6 Å away. The perfect crystal's cell has 108 sites, and meshes that are about as dense. A learned potential proposed the defect's forms and the hops between them, some of several atoms at once, within about 4.5 Å of the boundary. An optimiser of ours then relaxed on r²SCAN's forces the forms that might be lowest, and the forms and saddles of the lowest routes, aiming at 0.03 eV/Å, on 4 k-points and with a Gaussian smearing of 0.25 eV. Those runs had no spin. It passed by those of the host's hops that the potential, corrected by the case's DFT results, put about 0.3 eV or more under their route's top. For some lesser hop it found only a path that stays under the route's top, and no saddle. Hops in which atoms pass from site to site in a ring round the cell were left out. Each relaxed hop was traced from end to end, in steps that move no atom by more than about 1 Å, so a short one may have no points but its ends and its top. No frequencies were calculated. Each energy is a single point on 21 k-points, with a search for lower electronic states, extrapolated from a smearing of 0.15 eV. There the program solves a few k-points and interpolates to the rest, and the search's trials take a coarser mesh. The other methods are such single points on r²SCAN's deciding structures, on 21 k-points, scaled to their own volume of Ir: PBEsol (510 eV, lengths × 0.9959) and RPBE (510 eV, lengths × 1.011). Lengths, charges and moments are r²SCAN's. A route is a chain of hops that carries F on without end, at least partly along the named direction, and its migration barrier is its highest point over that defect's lowest form. A guest and its vacancy or extra atom travel together, within about half the cell's width, so routes on which they part are left out. Each activation energy counts from the lowest state in its own cell, so where the boundary binds the mover it can have a higher one than the crystal and still carry more. An activation energy adds the cost of forming that defect from the lowest state of F in the same cell, with the host's atoms taken from or given to the perfect crystal.", "known_errors": "In random cases without a gap, a second search, twice as hard and on another potential, changed the easiest direction's value by 0.03 eV on average (2% of the mean value), and by over 0.1 eV in 4 of 32, and the other direction's by 0.02 eV on average (1% of the mean value), and by over 0.1 eV in 3 of 32. In tests, mostly of metals' grain boundaries, a new search in a cell of about twice the area changed the easiest direction's value by 0.15 eV on average (8% of the mean value), and by over 0.1 eV in 7 of 12, and the other direction's by 0.13 eV on average (6% of the mean value), and by over 0.1 eV in 3 of 11. One ordered boundary or interface at 0 K isn't a real one, which is more disordered and has many routes.", "lab_check": "This sort missed its lab check, of activation energies in metals. Differences between guests in one metal were off by 0.41 eV, or 148% of their measured size. Differences between metals' self-diffusion were off by 0.50 eV, or 54% of their measured size. Most guests' measurements are of the triple product, which includes segregation, and were compared with the route's top over the guest in the perfect crystal. The median of three of our higher-energy boundaries stood for a polycrystal. Each was taken in its easiest direction, though a real polycrystal needs the harder ones too.", "clean_boundary": {"method": "r²SCAN", "crystal": "fcc", "sigma": 9, "disorientation_deg": 38.94, "energy_J_m2": 1.63, "excess_volume_A": 0.31, "work_of_separation_J_m2": 4.76, "roomiest_hole_radius_A": 2.07, "roomiest_hole_radius_in_the_bulk_A": 1.92, "repeat_in_coincidence_cells": 1, "found_by": "A search of 18,417 trials on interatomic potentials, ranked by the learned PET-MAD, varied the grains' slide, the boundary's number of atoms and its repeat, at the crystal's composition. r²SCAN relaxed the lowest candidates, and this is the lowest of those that ended soundly, or the simplest that ties with it. Another form lies within 3% of its energy."}, "in_the_perfect_crystal": [{"defect": "F on a site", "searched": {"PET-MAD": {"starts": 5, "forms": 2}, "r²SCAN": {"forms": 1}}, "forms": [{"form": "A", "F": {"neighbours_A": {"Ir": [2.34, 2.34, 2.34]}, "next_atom_beyond_those_A": 2.79, "Voronoi_volume_A3": 14.2, "from_the_nearest_Ir_site_A": 0.56, "Bader_charge_e": -0.66}, "over_the_lowest_form_eV": {"r²SCAN": 0.0}}], "lowest_form_over_the_lowest_state_of_F_here_eV": {"r²SCAN": 0.0, "PBEsol": 0.0, "RPBE": 0.0}}, {"defect": "F in place of Ir, with one Ir vacancy", "searched": {"PET-MAD": {"starts": 24, "forms": 6, "paths": 113}, "r²SCAN": {"forms": 1, "paths": 1, "further_tops_looked_at": 3}}, "forms": [{"form": "A", "F": {"neighbours_A": {"Ir": [2.09, 2.09]}, "next_atom_beyond_those_A": 2.74, "Voronoi_volume_A3": 17.2, "from_the_nearest_Ir_site_A": 1.43, "Bader_charge_e": -0.64}, "emptiest_Ir_site_before_it_was_emptied": {"neighbours_A": {"Ir": [2.72, 2.72, 2.72, 2.72, 2.72, 2.72, 2.72, 2.72, 2.72, 2.72, 2.72, 2.72]}, "next_atom_beyond_those_A": 3.84, "Voronoi_volume_A3": 14.2}, "nearest_atom_to_that_site_now_A": 1.43, "F_to_that_A": 1.43, "over_the_lowest_form_eV": {"r²SCAN": 0.0}}], "lowest_form_over_the_lowest_state_of_F_here_eV": {"r²SCAN": 0.3, "PBEsol": 0.64, "RPBE": 0.31}, "main_hops": [{"hop": 1, "between_forms": ["A", "A"], "atoms_that_move_A": [["Ir", 2.79], ["F", 1.5]], "F_at_the_top": {"neighbours_A": {"Ir": [2.04]}, "next_atom_beyond_those_A": 2.57, "Voronoi_volume_A3": 13.5, "Bader_charge_e": -0.67}, "top_over_its_two_ends_eV": {"r²SCAN": [2.64, 2.64]}, "top_over_the_lowest_form_eV": {"r²SCAN": 2.64}}], "lowest_route_in_any_direction": {"hops_in_a_repeat": 4, "repeat_A": 2.72, "highest_hop": 1, "migration_barrier_eV": {"r²SCAN": 2.64, "PBEsol": 2.63, "RPBE": 2.5}}}, {"defect": "F as an interstitial", "searched": {"PET-MAD": {"starts": 23, "forms": 2, "paths": 10}, "r²SCAN": {"forms": 1, "paths": 2, "further_tops_looked_at": 2}}, "forms": [{"form": "A", "F": {"neighbours_A": {"Ir": [2.01, 2.01, 2.01, 2.01]}, "next_atom_beyond_those_A": 3.17, "Voronoi_volume_A3": 11.3, "Bader_charge_e": -0.66}, "over_the_lowest_form_eV": {"r²SCAN": 0.0}}], "lowest_form_over_the_lowest_state_of_F_here_eV": {"r²SCAN": 2.28, "PBEsol": 2.54, "RPBE": 2.42}, "main_hops": [{"hop": 1, "between_forms": ["A", "A"], "atoms_that_move_A": [["F", 1.92]], "F_at_the_top": {"neighbours_A": {"Ir": [1.98, 2.0, 2.21, 2.22, 2.44, 2.45]}, "next_atom_beyond_those_A": 2.9, "Voronoi_volume_A3": 10.4, "Bader_charge_e": -0.69}, "top_over_its_two_ends_eV": {"r²SCAN": [1.59, 1.59]}, "top_over_the_lowest_form_eV": {"r²SCAN": 1.59}}], "lowest_route_in_any_direction": {"hops_in_a_repeat": 2, "repeat_A": 2.72, "highest_hop": 1, "migration_barrier_eV": {"r²SCAN": 1.59, "PBEsol": 1.3, "RPBE": 1.27}}}], "at_the_boundary": [{"defect": "F on a site", "searched": {"PET-MAD": {"starts": 35, "forms": 19}, "r²SCAN": {"forms": 3}}, "forms": [{"form": "A", "F": {"height_A": 1.54, "neighbours_A": {"Ir": [2.06]}, "next_atom_beyond_those_A": 2.49, "Voronoi_volume_A3": 16.2, "from_the_nearest_Ir_site_A": 0.84, "Bader_charge_e": -0.65}, "over_the_lowest_form_eV": {"r²SCAN": 0.0}}], "lowest_form_over_the_lowest_state_of_F_here_eV": {"r²SCAN": 0.0, "PBEsol": 0.0, "RPBE": 0.0}}, {"defect": "F in place of Ir, with one Ir vacancy", "searched": {"PET-MAD": {"starts": 292, "forms": 265, "paths": 860}, "r²SCAN": {"forms": 31, "paths": 18, "further_tops_looked_at": 23}}, "forms": [{"form": "A", "F": {"height_A": 0.79, "neighbours_A": {"Ir": [2.12, 2.18]}, "next_atom_beyond_those_A": 2.66, "Voronoi_volume_A3": 18.6, "from_the_nearest_Ir_site_A": 1.36, "Bader_charge_e": -0.66}, "emptiest_Ir_site_before_it_was_emptied": {"height_A": 0.51, "neighbours_A": {"Ir": [2.61, 2.61, 2.61, 2.61, 2.69, 2.69, 2.72, 2.72, 2.87, 2.87, 2.93]}, "next_atom_beyond_those_A": 3.62, "Voronoi_volume_A3": 15.0}, "nearest_atom_to_that_site_now_A": 1.78, "F_to_that_A": 1.78, "over_the_lowest_form_eV": {"r²SCAN": 0.0}}, {"form": "B", "F": {"height_A": 3.33, "neighbours_A": {"Ir": [2.06, 2.1, 2.48]}, "next_atom_beyond_those_A": 3.06, "Voronoi_volume_A3": 16.7, "from_the_nearest_Ir_site_A": 1.4, "Bader_charge_e": -0.65}, "emptiest_Ir_site_before_it_was_emptied": {"height_A": 3.01, "neighbours_A": {"Ir": [2.56, 2.63, 2.63, 2.66, 2.66, 2.68, 2.68, 2.72, 2.72, 2.72, 2.82]}, "next_atom_beyond_those_A": 3.66, "Voronoi_volume_A3": 14.2}, "nearest_atom_to_that_site_now_A": 1.4, "F_to_that_A": 1.4, "over_the_lowest_form_eV": {"r²SCAN": 0.11}}, {"form": "C", "F": {"height_A": 0.82, "neighbours_A": {"Ir": [2.09, 2.28]}, "next_atom_beyond_those_A": 2.85, "Voronoi_volume_A3": 19.0, "from_the_nearest_Ir_site_A": 1.28, "Bader_charge_e": -0.65}, "emptiest_Ir_site_before_it_was_emptied": {"height_A": 0.51, "neighbours_A": {"Ir": [2.61, 2.61, 2.61, 2.61, 2.69, 2.69, 2.72, 2.72, 2.87, 2.87, 2.93]}, "next_atom_beyond_those_A": 3.62, "Voronoi_volume_A3": 15.0}, "nearest_atom_to_that_site_now_A": 1.49, "F_to_that_A": 1.49, "over_the_lowest_form_eV": {"r²SCAN": 0.42}}, {"form": "D", "F": {"height_A": 1.12, "neighbours_A": {"Ir": [2.09, 2.11]}, "next_atom_beyond_those_A": 2.87, "Voronoi_volume_A3": 19.6, "from_the_nearest_Ir_site_A": 1.5, "Bader_charge_e": -0.64}, "emptiest_Ir_site_before_it_was_emptied": {"height_A": 0.57, "neighbours_A": {"Ir": [2.72, 2.72, 2.72, 2.72, 2.74, 2.74, 2.76, 2.76, 2.76, 2.76, 2.89]}, "next_atom_beyond_those_A": 3.39, "Voronoi_volume_A3": 15.4}, "nearest_atom_to_that_site_now_A": 1.5, "F_to_that_A": 1.5, "over_the_lowest_form_eV": {"r²SCAN": 0.92}}, {"form": "E", "F": {"height_A": 1.37, "neighbours_A": {"Ir": [2.09, 2.13]}, "next_atom_beyond_those_A": 2.93, "Voronoi_volume_A3": 19.5, "from_the_nearest_Ir_site_A": 1.48, "Bader_charge_e": -0.65}, "emptiest_Ir_site_before_it_was_emptied": {"height_A": 0.57, "neighbours_A": {"Ir": [2.72, 2.72, 2.72, 2.72, 2.74, 2.74, 2.76, 2.76, 2.76, 2.76, 2.89]}, "next_atom_beyond_those_A": 3.39, "Voronoi_volume_A3": 15.4}, "nearest_atom_to_that_site_now_A": 1.51, "F_to_that_A": 1.51, "over_the_lowest_form_eV": {"r²SCAN": 0.93}}, {"form": "F", "F": {"height_A": 0.11, "neighbours_A": {"Ir": [2.01]}, "next_atom_beyond_those_A": 2.43, "Voronoi_volume_A3": 16.3, "from_the_nearest_Ir_site_A": 0.92, "Bader_charge_e": -0.68}, "emptiest_Ir_site_before_it_was_emptied": {"height_A": 0.78, "neighbours_A": {"Ir": [2.65, 2.67, 2.67, 2.69, 2.69, 2.72, 2.72, 2.83, 2.83, 2.84, 3.0]}, "next_atom_beyond_those_A": 3.8, "Voronoi_volume_A3": 15.6}, "nearest_atom_to_that_site_now_A": 1.45, "F_to_that_A": 2.29, "host_atoms_well_off_their_sites": 1, "over_the_lowest_form_eV": {"r²SCAN": 1.5}}, {"form": "G", "F": {"height_A": 0.85, "neighbours_A": {"Ir": [2.15, 2.16]}, "next_atom_beyond_those_A": 2.9, "Voronoi_volume_A3": 15.8, "from_the_nearest_Ir_site_A": 0.88, "Bader_charge_e": -0.66}, "emptiest_Ir_site_before_it_was_emptied": {"height_A": 0.88, "neighbours_A": {"Ir": [2.67, 2.67, 2.7, 2.7, 2.71, 2.71, 2.72, 2.72, 2.74, 2.74]}, "next_atom_beyond_those_A": 3.39, "Voronoi_volume_A3": 15.4}, "nearest_atom_to_that_site_now_A": 2.54, "F_to_that_A": 4.82, "over_the_lowest_form_eV": {"r²SCAN": 1.93}}, {"form": "H", "F": {"height_A": 1.77, "neighbours_A": {"Ir": [2.1, 2.22, 2.22]}, "next_atom_beyond_those_A": 2.84, "Voronoi_volume_A3": 15.6, "from_the_nearest_Ir_site_A": 1.17, "Bader_charge_e": -0.66}, "emptiest_Ir_site_before_it_was_emptied": {"height_A": 1.81, "neighbours_A": {"Ir": [2.65, 2.69, 2.69, 2.72, 2.72, 2.74, 2.74, 2.74, 2.78, 2.78, 2.82]}, "next_atom_beyond_those_A": 3.8, "Voronoi_volume_A3": 15.2}, "nearest_atom_to_that_site_now_A": 2.32, "F_to_that_A": 3.65, "over_the_lowest_form_eV": {"r²SCAN": 2.42}}], "lowest_form_over_the_lowest_state_of_F_here_eV": {"r²SCAN": 0.52, "PBEsol": 0.75, "RPBE": 0.46}, "main_hops": [{"hop": 1, "between_forms": ["C", "F"], "atoms_that_move_A": [["Ir", 1.48], ["F", 1.25]], "F_at_the_top": {"height_A": 0.04, "neighbours_A": {"Ir": [2.05, 2.44, 2.52, 2.58]}, "next_atom_beyond_those_A": 2.89, "Voronoi_volume_A3": 17.3, "Bader_charge_e": -0.65}, "top_over_its_two_ends_eV": {"r²SCAN": [1.26, 0.18]}, "top_over_the_lowest_form_eV": {"r²SCAN": 1.68}}, {"hop": 2, "between_forms": ["G", "D"], "atoms_that_move_A": [["Ir", 3.2], ["F", 1.48]], "F_at_the_top": {"height_A": 1.22, "neighbours_A": {"Ir": [2.07, 2.15]}, "next_atom_beyond_those_A": 2.64, "Voronoi_volume_A3": 17.2, "Bader_charge_e": -0.65}, "top_over_its_two_ends_eV": {"r²SCAN": [1.08, 2.09]}, "top_over_the_lowest_form_eV": {"r²SCAN": 3.0}}, {"hop": 3, "between_forms": ["H", "E"], "atoms_that_move_A": [["Ir", 2.38]], "Ir_at_the_top": {"height_A": 0.49, "neighbours_A": {"F": [2.17], "Ir": [2.45, 2.54, 2.65, 2.7, 2.77]}, "next_atom_beyond_those_A": 2.95, "Voronoi_volume_A3": 17.0, "Bader_charge_e": 0.21}, "top_over_its_two_ends_eV": {"r²SCAN": [0.59, 2.07]}, "top_over_the_lowest_form_eV": {"r²SCAN": 3.0}}], "lowest_route_along_[1-10]": {"hops_in_a_repeat": 4, "repeat_A": {"[1-10]": 2.72, "[22-1]": 0.0}, "highest_hop": 1, "migration_barrier_eV": {"r²SCAN": 1.68, "PBEsol": 1.58, "RPBE": 1.52}}, "lowest_route_along_[22-1]": {"hops_in_a_repeat": 26, "repeat_A": {"[1-10]": 0.0, "[22-1]": 11.54}, "highest_hop": 3, "migration_barrier_eV": {"r²SCAN": 3.0, "PBEsol": 3.22, "RPBE": 2.84}}}, {"defect": "F as an interstitial", "searched": {"PET-MAD": {"starts": 116, "forms": 50, "paths": 182}, "r²SCAN": {"forms": 10, "paths": 8, "further_tops_looked_at": 10}}, "forms": [{"form": "A", "F": {"height_A": 0.55, "neighbours_A": {"Ir": [2.04, 2.05, 2.36, 2.45, 2.46]}, "next_atom_beyond_those_A": 3.01, "Voronoi_volume_A3": 13.0, "Bader_charge_e": -0.67}, "over_the_lowest_form_eV": {"r²SCAN": 0.0}}, {"form": "B", "F": {"height_A": 1.13, "neighbours_A": {"Ir": [2.03, 2.03]}, "next_atom_beyond_those_A": 2.38, "Voronoi_volume_A3": 12.9, "Bader_charge_e": -0.67}, "over_the_lowest_form_eV": {"r²SCAN": 0.04}}, {"form": "C", "F": {"height_A": 0.19, "neighbours_A": {"Ir": [2.01, 2.17, 2.18]}, "next_atom_beyond_those_A": 2.62, "Voronoi_volume_A3": 12.6, "Bader_charge_e": -0.67}, "over_the_lowest_form_eV": {"r²SCAN": 0.28}}, {"form": "D", "F": {"height_A": 1.06, "neighbours_A": {"Ir": [2.02, 2.24, 2.25]}, "next_atom_beyond_those_A": 2.61, "Voronoi_volume_A3": 12.8, "Bader_charge_e": -0.67}, "host_atoms_well_off_their_sites": 1, "over_the_lowest_form_eV": {"r²SCAN": 0.85}}, {"form": "E", "F": {"height_A": 1.7, "neighbours_A": {"Ir": [2.08, 2.08, 2.14, 2.16]}, "next_atom_beyond_those_A": 2.84, "Voronoi_volume_A3": 12.1, "Bader_charge_e": -0.67}, "over_the_lowest_form_eV": {"r²SCAN": 1.2}}, {"form": "F", "F": {"height_A": 0.74, "neighbours_A": {"Ir": [2.02, 2.16, 2.18, 2.19]}, "next_atom_beyond_those_A": 2.73, "Voronoi_volume_A3": 11.7, "Bader_charge_e": -0.67}, "host_atoms_well_off_their_sites": 1, "over_the_lowest_form_eV": {"r²SCAN": 1.53}}, {"form": "G", "F": {"height_A": 0.06, "neighbours_A": {"Ir": [2.0, 2.1, 2.15, 2.42]}, "next_atom_beyond_those_A": 2.87, "Voronoi_volume_A3": 13.1, "Bader_charge_e": -0.68}, "host_atoms_well_off_their_sites": 1, "over_the_lowest_form_eV": {"r²SCAN": 2.53}}], "lowest_form_over_the_lowest_state_of_F_here_eV": {"r²SCAN": 0.69, "PBEsol": 0.57, "RPBE": 0.72}, "main_hops": [{"hop": 1, "between_forms": ["A", "A"], "atoms_that_move_A": [["F", 2.7]], "F_at_the_top": {"height_A": 0.29, "neighbours_A": {"Ir": [2.04, 2.13, 2.33, 2.46]}, "next_atom_beyond_those_A": 2.65, "Voronoi_volume_A3": 12.6, "Bader_charge_e": -0.68}, "top_over_its_two_ends_eV": {"r²SCAN": [0.29, 0.29]}, "top_over_the_lowest_form_eV": {"r²SCAN": 0.29}}, {"hop": 2, "between_forms": ["F", "D"], "atoms_that_move_A": [["F", 1.04]], "F_at_the_top": {"height_A": 0.76, "neighbours_A": {"Ir": [2.06, 2.21, 2.21, 2.24]}, "next_atom_beyond_those_A": 2.67, "Voronoi_volume_A3": 11.9, "Bader_charge_e": -0.67}, "top_over_its_two_ends_eV": {"r²SCAN": [0.02, 0.69]}, "top_over_the_lowest_form_eV": {"r²SCAN": 1.54}}, {"hop": 3, "between_forms": ["G", "E"], "atoms_that_move_A": [["F", 2.02], ["Ir", 1.1]], "F_at_the_top": {"height_A": 0.2, "neighbours_A": {"Ir": [2.05, 2.08, 2.14, 2.14]}, "next_atom_beyond_those_A": 2.92, "Voronoi_volume_A3": 12.6, "Bader_charge_e": -0.67}, "top_over_its_two_ends_eV": {"r²SCAN": [0.09, 1.42]}, "top_over_the_lowest_form_eV": {"r²SCAN": 2.62}}, {"hop": 4, "between_forms": ["F", "G"], "atoms_that_move_A": [["F", 2.25], ["Ir", 1.06]], "F_at_the_top": {"height_A": 0.21, "neighbours_A": {"Ir": [2.01, 2.15, 2.21, 2.36, 2.45]}, "next_atom_beyond_those_A": 2.87, "Voronoi_volume_A3": 11.9, "Bader_charge_e": -0.68}, "top_over_its_two_ends_eV": {"r²SCAN": [1.29, 0.29]}, "top_over_the_lowest_form_eV": {"r²SCAN": 2.82}}, {"hop": 5, "between_forms": ["C", "D"], "atoms_that_move_A": [["F", 2.03], ["Ir", 1.91]], "F_at_the_top": {"height_A": 1.93, "neighbours_A": {"Ir": [2.02, 2.05, 2.06]}, "next_atom_beyond_those_A": 2.41, "Voronoi_volume_A3": 10.8, "Bader_charge_e": -0.68}, "top_over_its_two_ends_eV": {"r²SCAN": [2.72, 2.15]}, "top_over_the_lowest_form_eV": {"r²SCAN": 3.0}}], "lowest_route_along_[1-10]": {"hops_in_a_repeat": 1, "repeat_A": {"[1-10]": 2.72, "[22-1]": 0.0}, "highest_hop": 1, "migration_barrier_eV": {"r²SCAN": 0.29, "PBEsol": 0.27, "RPBE": 0.24}}, "lowest_route_along_[22-1]": {"hops_in_a_repeat": 8, "repeat_A": {"[1-10]": 2.72, "[22-1]": 11.54}, "highest_hop": 5, "migration_barrier_eV": {"r²SCAN": 3.0, "PBEsol": 2.96, "RPBE": 2.8}}}], "result": {"in the perfect crystal": {"carried_in_r²SCAN_by": "F in place of Ir, with one Ir vacancy", "activation_energy_eV": {"r²SCAN": 2.94, "PBEsol": 3.27, "RPBE": 2.81}}, "along [1-10]": {"carried_in_r²SCAN_by": "F as an interstitial", "activation_energy_eV": {"r²SCAN": 0.98, "PBEsol": 0.84, "RPBE": 0.96}}, "along [22-1]": {"carried_in_r²SCAN_by": "F in place of Ir, with one Ir vacancy", "activation_energy_eV": {"r²SCAN": 3.52, "PBEsol": 3.53, "RPBE": 3.31}}, "segregation_energy_eV_negative_if_bound": {"r²SCAN": -1.66, "PBEsol": -1.58, "RPBE": -1.54}, "easiest_top_over_the_lowest_state_in_the_perfect_crystal_eV": {"r²SCAN": -0.69, "PBEsol": -0.73, "RPBE": -0.58}, "easiest_direction_less_the_perfect_crystal_eV": {"r²SCAN": -1.96, "PBEsol": -2.43, "RPBE": -1.84}, "agreement": "The methods agree on the sign. In r²SCAN, PBEsol and RPBE the activation energy is lower along the boundary. They span 0.59 eV, or 24% of the largest.", "with_the_segregation_energy_counted": {"about": "That difference plus the segregation energy is the change in the activation energy of the flux of F, while it's dilute and in equilibrium with the perfect crystal. A strongly bound one soon fills its sites, and then gains less.", "easiest_direction_less_the_perfect_crystal_eV": {"r²SCAN": -3.62, "PBEsol": -4.0, "RPBE": -3.39}, "agreement": "The methods agree on the sign. In r²SCAN, PBEsol and RPBE that flux has a lower activation energy along the boundary. They span 0.61 eV, or 15% of the largest."}, "log10_rates": {"about": "The common logarithm of (kT/h) exp(−E/kT), per second, with that activation energy as E. The prefactor is assumed, and entropies and correlation are left out, so it may be off by a few powers of ten.", "at_100_C": {"easiest direction": {"r²SCAN": -0.3, "PBEsol": 1.5, "RPBE": -0.1, "spread": 1.8}, "perfect crystal": {"r²SCAN": -26.8, "PBEsol": -31.3, "RPBE": -25.1, "spread": 6.2}}, "at_400_C": {"easiest direction": {"r²SCAN": 5.8, "PBEsol": 6.9, "RPBE": 6.0, "spread": 1.1}, "perfect crystal": {"r²SCAN": -8.9, "PBEsol": -11.3, "RPBE": -7.9, "spread": 3.4}}}}, "structures": {"of": "F as an interstitial, at the boundary, relaxed in r²SCAN", "cell_A": [[10.8752, 0.0, 0.0], [5.4376, 11.5349, 0.0], [0.0, 0.0, 23.2829]], "boundary_at_z_A": 11.64, "symbols": "Ir Ir Ir Ir Ir Ir Ir Ir Ir Ir Ir Ir Ir Ir Ir Ir Ir Ir Ir Ir Ir Ir Ir Ir Ir Ir Ir Ir Ir Ir Ir Ir Ir Ir Ir Ir Ir Ir Ir Ir Ir Ir Ir Ir Ir Ir Ir Ir Ir Ir Ir Ir Ir Ir Ir Ir Ir Ir Ir Ir Ir Ir Ir Ir Ir Ir Ir Ir Ir Ir Ir Ir Ir Ir Ir Ir Ir Ir Ir Ir Ir Ir Ir Ir Ir Ir Ir Ir Ir Ir Ir Ir Ir Ir Ir Ir Ir Ir Ir Ir Ir Ir Ir Ir Ir Ir Ir Ir Ir Ir Ir Ir Ir Ir Ir Ir Ir Ir Ir Ir Ir Ir Ir Ir Ir Ir Ir Ir Ir Ir Ir Ir Ir Ir Ir Ir Ir Ir Ir Ir Ir Ir Ir Ir Ir Ir Ir Ir Ir Ir Ir Ir Ir Ir Ir Ir Ir Ir Ir Ir Ir Ir Ir Ir Ir Ir Ir Ir Ir Ir Ir Ir Ir Ir Ir Ir Ir Ir Ir Ir Ir Ir Ir Ir Ir Ir Ir Ir Ir Ir Ir Ir Ir Ir Ir Ir Ir Ir Ir Ir F", "lowest_form_A": [[2.04, 9.46, 0.51], [0.68, 4.57, 0.57], [0.68, 0.23, 0.78], [0.68, 7.23, 1.7], [2.04, 2.5, 1.78], [2.04, 4.4, 21.48], [0.68, 8.8, 21.66], [2.04, 1.82, 22.41], [2.04, 6.69, 22.83], [4.76, 9.46, 0.51], [3.4, 4.57, 0.57], [3.4, 0.23, 0.78], [3.4, 7.23, 1.7], [4.76, 2.5, 1.78], [4.76, 4.4, 21.48], [3.4, 8.8, 21.66], [4.76, 1.82, 22.41], [4.76, 6.69, 22.83], [7.48, 9.46, 0.51], [6.12, 4.57, 0.57], [6.12, 0.23, 0.78], [6.12, 7.23, 1.7], [7.48, 2.5, 1.78], [7.48, 4.4, 21.48], [6.12, 8.8, 21.66], [7.48, 1.82, 22.41], [7.48, 6.69, 22.83], [10.2, 9.46, 0.51], [8.84, 4.57, 0.57], [8.84, 0.23, 0.78], [8.84, 7.23, 1.7], [10.2, 2.5, 1.78], [10.2, 4.4, 21.48], [8.84, 8.8, 21.66], [10.2, 1.82, 22.41], [10.2, 6.69, 22.83], [0.69, 9.69, 2.71], [2.04, 5.19, 2.88], [0.68, 0.72, 3.38], [2.04, 7.77, 3.96], [0.68, 3.27, 4.18], [2.04, 10.38, 4.88], [0.68, 5.84, 5.2], [2.04, 1.38, 5.61], [0.68, 8.45, 6.2], [2.04, 3.9, 6.45], [0.68, 10.97, 7.12], [2.04, 6.55, 7.48], [0.68, 1.96, 7.9], [2.04, 9.06, 8.51], [0.67, 4.62, 8.62], [2.04, -0.03, 9.23], [0.68, 7.16, 9.82], [2.04, 2.89, 9.99], [0.68, 9.72, 10.78], [0.67, 4.91, 11.18], [0.58, 2.42, 12.22], [2.04, 6.98, 12.21], [2.04, 11.32, 12.41], [2.04, 4.36, 13.37], [0.69, 9.04, 13.46], [2.04, 1.77, 14.28], [0.68, 6.39, 14.54], [2.04, 10.82, 15.03], [0.68, 3.75, 15.6], [2.04, 8.27, 15.84], [0.68, 1.17, 16.54], [2.04, 5.69, 16.84], [0.68, 10.17, 17.28], [2.04, 3.1, 17.86], [0.68, 7.64, 18.11], [2.04, 0.57, 18.79], [0.68, 5.02, 19.13], [2.04, 9.58, 19.55], [0.68, 2.49, 20.16], [2.04, 6.95, 20.29], [0.68, 11.44, 21.08], [3.39, 9.69, 2.71], [4.76, 5.19, 2.88], [3.4, 0.72, 3.38], [4.76, 7.77, 3.96], [3.4, 3.27, 4.18], [4.75, 10.38, 4.86], [3.4, 5.84, 5.2], [4.76, 1.37, 5.62], [3.4, 8.45, 6.2], [4.76, 3.9, 6.45], [3.4, 10.97, 7.12], [4.76, 6.54, 7.48], [3.4, 1.96, 7.9], [4.76, 9.06, 8.51], [3.41, 4.62, 8.62], [4.76, 0.09, 9.44], [3.4, 7.16, 9.82], [4.75, 2.75, 10.0], [3.41, 9.72, 10.78], [3.41, 4.9, 11.18], [3.5, 2.42, 12.22], [4.77, 6.99, 12.21], [4.8, 11.36, 12.41], [4.77, 4.37, 13.37], [3.39, 9.04, 13.46], [4.76, 1.82, 14.35], [3.4, 6.38, 14.54], [4.75, 10.82, 15.03], [3.39, 3.75, 15.6], [4.76, 8.28, 15.85], [3.4, 1.17, 16.54], [4.75, 5.68, 16.85], [3.4, 10.17, 17.28], [4.76, 3.09, 17.85], [3.4, 7.64, 18.11], [4.76, 0.56, 18.78], [3.4, 5.02, 19.13], [4.75, 9.58, 19.56], [3.4, 2.49, 20.16], [4.75, 6.95, 20.29], [3.4, 11.44, 21.08], [6.12, 9.69, 2.72], [7.48, 5.19, 2.88], [6.12, 0.72, 3.38], [7.48, 7.77, 3.95], [6.12, 3.27, 4.18], [7.48, 10.39, 4.87], [6.12, 5.84, 5.2], [7.48, 1.37, 5.61], [6.12, 8.45, 6.19], [7.48, 3.89, 6.45], [6.11, 10.98, 7.1], [7.48, 6.52, 7.48], [6.12, 1.95, 7.9], [7.48, 9.01, 8.49], [6.12, 4.58, 8.63], [7.48, 0.1, 9.44], [6.12, 7.12, 9.81], [7.48, 2.74, 10.01], [6.12, 9.65, 10.8], [6.13, 4.85, 11.18], [6.13, 2.09, 12.15], [7.48, 6.98, 12.2], [7.48, 10.99, 12.65], [7.48, 4.31, 13.36], [6.09, 8.94, 13.53], [7.48, 1.84, 14.36], [6.12, 6.36, 14.54], [7.48, 10.84, 15.14], [6.12, 3.76, 15.61], [7.48, 8.28, 15.88], [6.12, 1.16, 16.54], [7.48, 5.69, 16.85], [6.1, 10.18, 17.3], [7.48, 3.09, 17.86], [6.11, 7.63, 18.11], [7.48, 0.56, 18.79], [6.12, 5.02, 19.14], [7.48, 9.58, 19.55], [6.12, 2.49, 20.16], [7.48, 6.96, 20.28], [6.12, 11.44, 21.09], [8.84, 9.69, 2.72], [10.2, 5.19, 2.88], [8.84, 0.72, 3.38], [10.2, 7.77, 3.96], [8.84, 3.27, 4.18], [10.2, 10.38, 4.86], [8.84, 5.84, 5.2], [10.2, 1.37, 5.62], [8.84, 8.45, 6.19], [10.19, 3.9, 6.45], [8.85, 10.98, 7.1], [10.19, 6.54, 7.48], [8.84, 1.94, 7.9], [10.2, 9.06, 8.51], [8.84, 4.58, 8.63], [10.2, 0.09, 9.44], [8.84, 7.12, 9.81], [10.2, 2.75, 10.0], [8.84, 9.65, 10.8], [8.83, 4.85, 11.18], [8.83, 2.08, 12.15], [10.19, 6.99, 12.21], [10.16, 11.36, 12.41], [10.19, 4.37, 13.37], [8.86, 8.94, 13.54], [10.19, 1.82, 14.35], [8.83, 6.36, 14.54], [10.2, 10.82, 15.03], [8.83, 3.76, 15.61], [10.2, 8.28, 15.85], [8.83, 1.16, 16.54], [10.2, 5.69, 16.85], [8.85, 10.18, 17.3], [10.2, 3.09, 17.86], [8.84, 7.63, 18.11], [10.2, 0.56, 18.78], [8.83, 5.02, 19.14], [10.2, 9.58, 19.56], [8.84, 2.49, 20.16], [10.2, 6.95, 20.29], [8.84, 11.44, 21.09], [2.05, 0.79, 11.09]], "top_of_the_easiest_route_A": [[2.04, 9.46, 0.51], [0.68, 4.57, 0.57], [0.68, 0.23, 0.78], [0.68, 7.23, 1.7], [2.04, 2.5, 1.78], [2.04, 4.4, 21.48], [0.68, 8.8, 21.66], [2.04, 1.82, 22.41], [2.04, 6.69, 22.83], [4.76, 9.46, 0.51], [3.4, 4.57, 0.57], [3.4, 0.23, 0.78], [3.4, 7.23, 1.7], [4.76, 2.5, 1.78], [4.76, 4.4, 21.48], [3.4, 8.8, 21.66], [4.76, 1.82, 22.41], [4.76, 6.69, 22.83], [7.48, 9.46, 0.51], [6.12, 4.57, 0.57], [6.12, 0.23, 0.78], [6.12, 7.23, 1.7], [7.48, 2.5, 1.78], [7.48, 4.4, 21.48], [6.12, 8.8, 21.66], [7.48, 1.82, 22.41], [7.48, 6.69, 22.83], [10.2, 9.46, 0.51], [8.84, 4.57, 0.57], [8.84, 0.23, 0.78], [8.84, 7.23, 1.7], [10.2, 2.5, 1.78], [10.2, 4.4, 21.48], [8.84, 8.8, 21.66], [10.2, 1.82, 22.41], [10.2, 6.69, 22.83], [0.68, 9.7, 2.71], [2.04, 5.19, 2.88], [0.68, 0.72, 3.38], [2.04, 7.77, 3.95], [0.68, 3.28, 4.17], [2.04, 10.38, 4.87], [0.68, 5.85, 5.2], [2.04, 1.38, 5.61], [0.68, 8.45, 6.2], [2.04, 3.9, 6.45], [0.68, 10.98, 7.11], [2.03, 6.54, 7.48], [0.67, 1.96, 7.88], [2.03, 9.06, 8.5], [0.68, 4.59, 8.62], [2.0, 0.08, 9.33], [0.68, 7.14, 9.82], [2.02, 2.77, 9.99], [0.68, 9.71, 10.77], [0.68, 4.85, 11.18], [0.7, 2.05, 12.13], [2.03, 6.98, 12.21], [2.02, 11.35, 12.4], [2.03, 4.38, 13.38], [0.7, 8.99, 13.5], [2.06, 1.79, 14.31], [0.67, 6.39, 14.54], [2.05, 10.82, 15.04], [0.68, 3.76, 15.6], [2.04, 8.28, 15.85], [0.68, 1.16, 16.53], [2.04, 5.69, 16.84], [0.69, 10.18, 17.3], [2.04, 3.09, 17.85], [0.69, 7.63, 18.11], [2.04, 0.57, 18.79], [0.68, 5.01, 19.13], [2.05, 9.58, 19.56], [0.68, 2.49, 20.16], [2.04, 6.95, 20.29], [0.68, 11.44, 21.09], [3.4, 9.7, 2.71], [4.76, 5.19, 2.88], [3.4, 0.72, 3.38], [4.76, 7.77, 3.95], [3.4, 3.28, 4.17], [4.76, 10.38, 4.88], [3.4, 5.85, 5.2], [4.76, 1.38, 5.61], [3.4, 8.45, 6.2], [4.76, 3.9, 6.45], [3.4, 10.97, 7.12], [4.76, 6.54, 7.47], [3.4, 1.97, 7.9], [4.75, 9.06, 8.5], [3.4, 4.61, 8.62], [4.79, 0.09, 9.29], [3.4, 7.17, 9.81], [4.79, 2.8, 9.98], [3.38, 9.72, 10.76], [3.4, 4.95, 11.17], [3.39, 2.55, 12.19], [4.77, 6.98, 12.2], [4.74, 11.32, 12.41], [4.78, 4.38, 13.38], [3.4, 9.03, 13.46], [4.75, 1.77, 14.29], [3.4, 6.38, 14.54], [4.75, 10.82, 15.04], [3.4, 3.74, 15.6], [4.76, 8.27, 15.85], [3.4, 1.16, 16.54], [4.76, 5.69, 16.84], [3.4, 10.17, 17.28], [4.76, 3.09, 17.85], [3.4, 7.63, 18.11], [4.76, 0.57, 18.79], [3.4, 5.01, 19.13], [4.76, 9.58, 19.55], [3.4, 2.49, 20.16], [4.76, 6.95, 20.29], [3.4, 11.44, 21.08], [6.12, 9.7, 2.71], [7.48, 5.19, 2.88], [6.11, 0.72, 3.38], [7.48, 7.77, 3.96], [6.12, 3.28, 4.17], [7.47, 10.39, 4.87], [6.12, 5.85, 5.2], [7.48, 1.37, 5.61], [6.12, 8.45, 6.2], [7.48, 3.9, 6.45], [6.11, 10.98, 7.11], [7.48, 6.53, 7.47], [6.12, 1.96, 7.88], [7.48, 9.05, 8.51], [6.12, 4.6, 8.62], [7.48, 0.1, 9.44], [6.11, 7.13, 9.81], [7.48, 2.75, 10.0], [6.09, 9.7, 10.76], [6.13, 4.86, 11.18], [6.14, 2.25, 12.17], [7.49, 6.96, 12.19], [7.4, 11.09, 12.56], [7.48, 4.33, 13.36], [6.11, 9.01, 13.48], [7.48, 1.82, 14.35], [6.13, 6.39, 14.53], [7.48, 10.82, 15.11], [6.12, 3.75, 15.6], [7.48, 8.27, 15.87], [6.12, 1.17, 16.53], [7.48, 5.68, 16.84], [6.11, 10.17, 17.29], [7.48, 3.09, 17.85], [6.11, 7.63, 18.11], [7.48, 0.56, 18.78], [6.12, 5.01, 19.13], [7.47, 9.58, 19.56], [6.12, 2.49, 20.16], [7.47, 6.95, 20.29], [6.12, 11.44, 21.08], [8.84, 9.7, 2.72], [10.2, 5.19, 2.88], [8.84, 0.72, 3.38], [10.2, 7.77, 3.96], [8.84, 3.27, 4.17], [10.2, 10.39, 4.87], [8.84, 5.85, 5.2], [10.2, 1.37, 5.6], [8.84, 8.45, 6.2], [10.19, 3.9, 6.45], [8.83, 10.98, 7.11], [10.2, 6.53, 7.48], [8.84, 1.95, 7.89], [10.19, 9.05, 8.52], [8.84, 4.58, 8.62], [10.19, 0.1, 9.43], [8.84, 7.1, 9.8], [10.2, 2.74, 10.01], [8.82, 9.57, 10.82], [8.85, 4.84, 11.18], [8.84, 2.09, 12.14], [10.19, 6.97, 12.19], [10.25, 11.02, 12.62], [10.2, 4.32, 13.36], [8.82, 8.94, 13.54], [10.2, 1.83, 14.35], [8.84, 6.34, 14.54], [10.2, 10.82, 15.13], [8.84, 3.75, 15.6], [10.19, 8.27, 15.88], [8.84, 1.16, 16.54], [10.2, 5.68, 16.84], [8.84, 10.17, 17.31], [10.2, 3.09, 17.85], [8.84, 7.62, 18.12], [10.2, 0.56, 18.78], [8.84, 5.01, 19.14], [10.2, 9.58, 19.56], [8.84, 2.49, 20.17], [10.2, 6.95, 20.29], [8.84, 11.44, 21.09], [3.6, 0.7, 11.35]]}, "run_times": ["search for forms and paths on the learned potential PET-MAD, 23 runs (107 to 201 atoms): 2 to 583 s each on 8 vCPUs (AMD EPYC, Intel Xeon).", "search for forms and paths on the learned potential PET-MAD, 2 runs (199 to 201 atoms): 6,096 to 7,559 s each on 16 vCPUs (AMD EPYC, Intel Xeon).", "force constants on the learned potential PET-MAD, from which DFT's optimiser starts, 28 runs (199 to 201 atoms): 60 to 358 s each on 8 vCPUs (AMD EPYC, Intel Xeon).", "r²SCAN relaxations of forms, paths and saddles in the DFT code, 31 runs (199 to 201 atoms): 16 to 198 s each on one H100.", "r²SCAN single point, with a search for lower electronic states, in the DFT code, 28 runs (107 to 201 atoms): 45 to 114 s each on one H100.", "PBEsol stresses of the perfect crystal, for its lattice, in the DFT code (1 atoms): 5 s on 16 vCPUs (AMD EPYC).", "PBEsol single point, with a search for lower electronic states, in the DFT code, 14 runs (107 to 201 atoms): 24 to 50 s each on one H100.", "RPBE stresses of the perfect crystal, for its lattice, in the DFT code (1 atoms): 5 s on 16 vCPUs (AMD EPYC).", "RPBE single point, with a search for lower electronic states, in the DFT code, 14 runs (107 to 201 atoms): 27 to 57 s each on one H100.", "r²SCAN single point, with a search for lower electronic states, in the DFT code, 2 runs (108 to 200 atoms): 49 to 76 s each on one H200.", "r²SCAN relaxations of forms, paths and saddles in the DFT code, 9 runs (107 to 109 atoms): 158 to 3,020 s each on 8 vCPUs (AMD EPYC 9755, Intel Xeon).", "r²SCAN single point, with a search for lower electronic states, in the DFT code (108 atoms): 1,274 s on 16 vCPUs (Intel Xeon).", "PBEsol single point, with a search for lower electronic states, in the DFT code (108 atoms): 143 s on 16 vCPUs (Intel Xeon).", "RPBE single point, with a search for lower electronic states, in the DFT code (108 atoms): 128 s on 16 vCPUs (AMD EPYC).", "PBEsol single point, with a search for lower electronic states, in the DFT code (108 atoms): 22 s on one H200.", "RPBE single point, with a search for lower electronic states, in the DFT code (108 atoms): 22 s on one H200."]}